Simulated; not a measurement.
{"series": "Adsorption of NHx on a free monolayer of WS₂", "what_changes": "the number of H", "about": "These values are gathered from the members' own records, and the series may have further members that aren't given here. A pair of members is compared in the methods that have both. The methods disagree on it if two put it in opposite orders, each by more than any stated margin, and it's otherwise too close to tell if one is within that margin. Signs are counted likewise. A percentage is null where the mean size is within the margin. Agreement between methods doesn't show that they're right.", "quantities": [{"quantity": "adsorption energy, in eV", "methods_and_checks": ["Plane-wave PAW DFT, with one adsorbate in a periodic slab's cell. A learned potential proposed the poses, r²SCAN+rVV10 relaxed the best, and the other functionals took its lowest structure, which they relaxed again on metals and left as it was elsewhere, so another form may be lower in them. Each value is for the lowest structure found in which the adsorbate stays whole, counted from the clean slab and the free adsorbate, and is negative for binding. A member that reacted in every start, or in effect in its lowest structure, is missing. Reactions weren't searched for and no barrier was calculated, so a member with no remark on a lower product may be only metastable too. Members can also differ in their cell, as each one's coverage shows, and unlike surfaces in their slab's thickness and in how fully they're ended."], "members": [{"member": "N", "note": "0.7 per nm²; N bonded to the surface's W at 1.96 Å, reaching below the outermost atoms; the search also met a lower product of a reaction, at -2.68 eV in r²SCAN+rVV10; its class is unchecked against measurements", "r²SCAN+rVV10": -0.99, "rev-vdW-DF2": -1.48, "RPBE-D3": -0.89, "HSE06-D3": -0.91, "ωB97M-V": -0.75}, {"member": "NH2", "note": "0.7 per nm²; no bond to the surface; its class is unchecked against measurements", "r²SCAN+rVV10": -0.18, "rev-vdW-DF2": -0.21, "RPBE-D3": -0.19, "HSE06-D3": -0.2, "ωB97M-V": -0.17}, {"member": "NH3", "note": "0.7 per nm²; no bond to the surface; its class is unchecked against measurements", "r²SCAN+rVV10": -0.16, "rev-vdW-DF2": -0.16, "RPBE-D3": -0.15, "HSE06-D3": -0.19, "ωB97M-V": -0.17}], "agreement": {"margin": 0.05, "all methods": {"on_each_member's_sign": {"agree": 3, "disagree": 0}, "on_each_pair's_order": {"agree": 2, "disagree": 0, "too_close_to_tell": 1}}, "rev-vdW-DF2 against r²SCAN+rVV10": {"on_each_member's_sign": {"agree": 3, "disagree": 0}, "on_each_pair's_order": {"agree": 2, "disagree": 0, "too_close_to_tell": 1}, "mean_difference": -0.173, "mean_absolute_difference_as_percent_of_the_mean_size": 39.1, "mean_absolute_difference_in_changes_between_members_as_percent_of_their_mean_size": 59.0}, "RPBE-D3 against r²SCAN+rVV10": {"on_each_member's_sign": {"agree": 3, "disagree": 0}, "on_each_pair's_order": {"agree": 2, "disagree": 0, "too_close_to_tell": 1}, "mean_difference": 0.0333, "mean_absolute_difference_as_percent_of_the_mean_size": 9.0, "mean_absolute_difference_in_changes_between_members_as_percent_of_their_mean_size": 13.3}, "HSE06-D3 against r²SCAN+rVV10": {"on_each_member's_sign": {"agree": 3, "disagree": 0}, "on_each_pair's_order": {"agree": 2, "disagree": 0, "too_close_to_tell": 1}, "mean_difference": 0.01, "mean_absolute_difference_as_percent_of_the_mean_size": 9.8, "mean_absolute_difference_in_changes_between_members_as_percent_of_their_mean_size": 13.3}, "ωB97M-V against r²SCAN+rVV10": {"on_each_member's_sign": {"agree": 3, "disagree": 0}, "on_each_pair's_order": {"agree": 2, "disagree": 0, "too_close_to_tell": 1}, "mean_difference": 0.08, "mean_absolute_difference_as_percent_of_the_mean_size": 19.5, "mean_absolute_difference_in_changes_between_members_as_percent_of_their_mean_size": 30.1}}}]}